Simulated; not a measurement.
{"property": "nucleation of a metal on a surface: a small cluster, flat against heaped", "metal": "Sn", "atoms": 3, "substrate": "bare ZrN(100)", "series": ["Sn clusters on bare ZrN(100), by the number of atoms", "Clusters of 3 atoms on bare ZrN(100), by the metal", "Clusters of 3 Sn atoms, by the substrate"], "slab": "The slab was cut from the bulk crystal, with 4 atomic layers. The lowest 2 are held at the bulk's places. Its cell has 104 atoms. ", "method": "Plane-wave PAW DFT, with a dipole correction, a 3×3 k-mesh and 0.15 eV of Gaussian smearing, from which the energies are extrapolated to none. r²SCAN+rVV10 (cutoff 510 eV) chose the structures. RPBE (510 eV) and PBEsol (510 eV) relaxed those again wherever they give a value, with no wider search. All are on r²SCAN+rVV10's lattice. In the DFT code each final energy had a search for lower electronic states with collinear spins, which doesn't try every magnetic order. There is no spin–orbit, zero-point or thermal term, and no vibrations were calculated. The free atom is in each method's lowest state, which needn't be the real atom's.", "search": "The learned potentials PET-MAD-S v1.6.0 and PET-OMat-S v1.0.0 (with D3) and a third one relaxed 370 random, grown and altered starts, and any that split or came within 4.3 Å of its periodic image was dropped. r²SCAN+rVV10 at 450 eV on a 2×2 k-mesh shifted off Γ began to relax 13 of their low structures, and went on with 4, of which 2 had the full settings. A potential also chose some of the relaxations' steps, but every structure here ends on DFT's own forces (at most 0.06 eV/Å, or 0.08 in the other relaxed methods).", "definitions": "A cluster is heaped if an atom sits on top of others, or stands over 1.2 Å above one and clearly further from the slab, so an upright one counts. Any other is called flat, and can be tilted, puckered or even three-dimensional. Either may be a saddle. One under which a bond of the slab has parted counts apart, as reacted. Reactions, alloying and defects weren't searched for. But for their difference, the energies are of the lower of flat and heaped, and a positive binding is a gain.", "known_errors": "This method missed our own marks against measurements. In r²SCAN+rVV10, dimers' binding on metals had a median error of 47% (0.09 eV; always guessing the measured median gives 34%), too strong in 6 of 14, with the right sign in 10 of 11 changes over 0.1 eV. Lone atoms' binding, nearly all on metals, had a median error of 26% (0.53 eV; always guessing the measured median gives 15%), too strong in 21 of 26, with the right sign in 48 of 62 changes over 0.1 eV. Whether the flat cluster of six is the lower gave the observed wetting in 50 of 59 pairs, and wrongly said 'wets' in 9 and 'does not wet' in 0, while guessing that metals alone are wetted gets 50. No nitride, silica or passivated face was among these. A search of twice the effort from another seed, on 25 random pairs of this sort, ended over 0.1 eV lower for 8 of 129 structures and as much higher for 1 (by at most 1.2 eV, or 11% of that one's binding against free atoms). It found 6 forms that the first hadn't, and missed 3. With a denser mesh (and a metal one layer thicker) or a wider sheet, the binding per atom of 12 clusters of four against free atoms moved by at most 0.09 eV (2%). Heaped less flat moved by at most 0.11 eV (10% of its mean size), but for one case whose new search missed the lowest heap, by 2.0 eV.", "doubts": ["Some of these results are doubtful; see the notes after them."], "energies_eV": {"heaped less flat, for the whole cluster (positive if flat is lower)": {"r²SCAN+rVV10": 0.56, "RPBE": 0.24, "PBEsol": 0.59}, "binding per atom, against lone adatoms": {"r²SCAN+rVV10": -0.18, "RPBE": -0.08, "PBEsol": 0.0}, "binding of the last atom, against a lone adatom": {"r²SCAN+rVV10": -0.23, "RPBE": -0.13, "PBEsol": -0.03}, "binding per atom, against free atoms": {"r²SCAN+rVV10": 3.71, "RPBE": 2.77, "PBEsol": 3.71}}, "agreement_on_the_sign": {"heaped less flat, for the whole cluster (positive if flat is lower)": "all 3 methods agree", "binding per atom, against lone adatoms": "too close to tell, as a value is within 0.04 eV of zero"}, "structures_in_r²SCAN+rVV10": {"surface_cell_ang": [[11.67, 0.0], [0.0, 11.67]], "flat": {"shape": "a line", "raised_atoms": 0, "distances_between_neighbours_ang": [3.27, 3.27], "each_atom's_nearest_in_the_slab_ang": ["N 2.23", "N 2.31", "N 2.23"], "heights_over_the_clean_slab's_highest_atom_but_H_ang": [2.05, 2.21, 2.05], "largest_move_of_a_slab_atom_but_H_ang": 0.19, "bader_charge_e": -0.85, "atoms'_Hirshfeld_moments_muB": [0.0, 0.0, 0.0], "moment_of_the_cell_muB": 0.0, "work_function_eV": 3.32, "binding_within_the_cluster_lifted_off_and_frozen_eV": 3.55, "binding_of_that_frozen_cluster_to_the_slab_eV": 7.58, "distance_to_its_periodic_image_ang": 7.2, "atoms_from_its_middle_ang": ["Sn 1.81 2.71 -0.05", "Sn 0.00 0.00 0.11", "Sn -1.81 -2.71 -0.05"], "nearest_slab_atoms_ang": ["N 1.80 2.69 -2.29", "N -1.80 -2.69 -2.29", "N 0.00 0.00 -2.20", "Zr 2.31 0.40 -2.11", "Zr -2.31 -0.40 -2.11", "Zr -0.51 2.29 -2.11", "Zr 4.08 3.15 -2.17", "Zr -4.08 -3.15 -2.17", "Zr 0.51 -2.29 -2.11", "Zr 1.35 4.98 -2.17", "Zr -1.35 -4.98 -2.17"]}, "heaped": {"shape": "planar", "raised_atoms": 1, "distances_between_neighbours_ang": [2.79, 2.79], "each_atom's_nearest_in_the_slab_ang": ["N 2.31", "Zr 3.37", "N 2.31"], "heights_over_the_clean_slab's_highest_atom_but_H_ang": [2.16, 3.4, 2.16], "largest_move_of_a_slab_atom_but_H_ang": 0.17, "bader_charge_e": -0.84, "atoms'_Hirshfeld_moments_muB": [0.0, 0.0, 0.0], "moment_of_the_cell_muB": 0.0, "work_function_eV": 3.52, "binding_within_the_cluster_lifted_off_and_frozen_eV": 4.92, "binding_of_that_frozen_cluster_to_the_slab_eV": 5.64, "distance_to_its_periodic_image_ang": 6.8, "atoms_from_its_middle_ang": ["Sn -2.45 -0.48 -0.41", "Sn 0.00 -0.02 0.82", "Sn 2.45 0.50 -0.41"], "nearest_slab_atoms_ang": ["N -2.21 -0.44 -2.71", "N 2.21 0.46 -2.71", "Zr -4.54 -0.90 -2.66", "Zr 4.53 0.92 -2.66", "Zr -2.72 1.84 -2.64", "Zr 2.72 -1.83 -2.64", "Zr 1.79 2.75 -2.64", "Zr -1.80 -2.73 -2.64", "Zr 0.00 0.01 -2.55"]}}, "lone_adatom": {"binding_against_the_free_atom_eV": {"r²SCAN+rVV10": 3.89, "RPBE": 2.84, "PBEsol": 3.7}, "in_r²SCAN+rVV10": {"each_atom's_nearest_in_the_slab_ang": ["N 2.24"], "heights_over_the_clean_slab's_highest_atom_but_H_ang": [2.04], "largest_move_of_a_slab_atom_but_H_ang": 0.19, "bader_charge_e": -0.59, "atoms'_Hirshfeld_moments_muB": [0.0], "moment_of_the_cell_muB": 0.0, "work_function_eV": 2.96}}, "free_atom's_unpaired_electrons": {"r²SCAN+rVV10": 2.0, "RPBE": 2.0, "PBEsol": 2.0}, "clean_slab_in_r²SCAN+rVV10": {"work_function_eV": 2.29}, "other_runs": "Those of the lone adatom, the clean slab and the other references are in this pair's record of two atoms, and each smaller cluster's in its own.", "notes_on_the_results": {"doubts": ["The program questioned the state or energy of the heaped cluster in RPBE (density_in_vacuum) and the free atom in PBEsol (fractionally_occupied_shell)."]}, "run_times": ["relaxations with a learned potential, and not DFT, 3 runs (107 atoms): 1 to 11 s each on one shared H100.", "search for a cluster's structures on the learned potential PET-MAD-S v1.6.0 (107 atoms): 656 s on 8 vCPUs (AMD EPYC).", "search for a cluster's structures on the learned potential PET-OMat-S v1.0.0 (107 atoms): 218 s on 8 vCPUs (Intel Xeon).", "r²SCAN+rVV10 points of a first look at a cluster, in the DFT code, 4 runs (107 atoms): 83 to 168 s each on 8 vCPUs (AMD EPYC, AMD EPYC 9755).", "r²SCAN+rVV10 points of a first look at a cluster (first steps chosen on PET-MAD-S v1.6.0, corrected to them), in the DFT code, 4 runs (107 atoms): 91 to 133 s each on 8 vCPUs (AMD EPYC).", "r²SCAN+rVV10 points of a first look at a cluster (first steps chosen on PET-OMat-S v1.0.0, corrected to them), in the DFT code, 5 runs (107 atoms): 124 to 142 s each on 8 vCPUs (AMD EPYC, AMD EPYC 9755).", "r²SCAN+rVV10 points that relax a cluster (first steps chosen on PET-MAD-S v1.6.0, corrected to them), in the DFT code (107 atoms): 108 s on 8 vCPUs (AMD EPYC).", "r²SCAN+rVV10 points that relax a cluster, with the search for lower states (first steps chosen on PET-OMat-S v1.0.0, corrected to them), in the DFT code (107 atoms): 1,514 s on 32 vCPUs (Intel Xeon).", "r²SCAN+rVV10 points that relax a cluster, with the search for lower states, in the DFT code (107 atoms): 1,973 s on 32 vCPUs (Intel Xeon).", "RPBE points that relax a cluster, with the search for lower states (first steps chosen on PET-OMat-S v1.0.0, corrected to them), in the DFT code (107 atoms): 967 s on 32 vCPUs (Intel Xeon).", "PBEsol points that relax a cluster, with the search for lower states (first steps chosen on PET-OMat-S v1.0.0, corrected to them), in the DFT code (107 atoms): 236 s on 32 vCPUs (AMD EPYC).", "r²SCAN+rVV10 single points of a cluster lifted off its slab, with the search for lower states, in the DFT code, 2 runs (3 atoms): 118 to 130 s each on 8 vCPUs (Intel Xeon).", "RPBE points that relax a cluster, with the search for lower states, in the DFT code (107 atoms): 219 s on 32 vCPUs (AMD EPYC).", "PBEsol points that relax a cluster, with the search for lower states, in the DFT code (107 atoms): 520 s on 32 vCPUs (AMD EPYC)."]}